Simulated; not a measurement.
{"property": "local vibrational modes of a defect", "host": "wurtzite GaN", "formula": "GaN", "defect": "Be on a site of Ga paired with an interstitial F", "symbol": "Be_Ga–F_i", "charge": "0", "space_group_of_the_host": "P6_3mc", "series": ["Local modes of an interstitial F paired with another defect, in wurtzite GaN", "Local modes of Be_Ga–F_i in wurtzite GaN, by charge", "Local modes of Be_Ga–F_i(0) across hosts"], "method": "Every value is calculated by DFT, and not measured, in the plane-wave PAW program VASP 6.6.1, and is in the meta-GGA r²SCAN unless it's under another method's name. The cell has 72 sites, on the lattice of r²SCAN in our DFT code, with one mean-value k-point, a cutoff of 500 eV and the PAW files Be, F_GW_new, Ga_d_GW and N_GW_new. Each run began with a rough one in PBEsol. The form and spin that it starts from were the lowest at this charge in HSE06, in a search of many sites, shapes and spins in our DFT code, on an earlier build, in which this charge is stable for some Fermi levels. That leaves out states whose carrier spreads into the host's bands. Such a search misses a lower form in about 4% of cases. r²SCAN relaxed that start, and moved each light atom (F#2 and Be#1) by ±0.02 Å along three axes. The other force constants began as the perfect supercell's in r²SCAN, with guessed springs for new bonds. Those that a local mode needs were then calculated, by further moves along it, until at least 95% of it lay along calculated moves. That analysis is by our own code. To compare methods, the screened hybrid HSE06 and the GGAs PBEsol and RPBE were each set to relax the defect in that cell, and to move it there along the highest of those modes, up to three (only the highest of a degenerate set), allowing for a small change in their shape. All keep that one lattice. Each method's own would change its values. There is no dispersion term, spin–orbit coupling, temperature or zero-point expansion of the lattice.", "lab_check": "For modes of heavier atoms, r²SCAN passed a check against 45 measured lines in semiconductors, with none in an oxide. It found no mode for one. Its harmonic values of the rest were 2.0% off on average and 9% at worst, and its changes between defects in one host were 8% off, with the right sign in 269 of the 270 that were over 3%. HSE06 was about 2% off, and PBEsol and RPBE 3 to 4% too low. Over both H and heavier atoms, 45 isotope shifts were 4.6% off. Most of the measured lines were read in abstracts, reviews and tables, and no mode in a gap of the host's bands was among them.", "known_error": "In 95 defects in oxides, nitrides and other crystals with wide gaps, a cell of about twice this size changed local modes by 0.5% on average and 2.6% at most, but for one that relaxed otherwise. A 2×2×2 k-mesh changed those of about 120 defects by 0.2% on average and 3% at most. Harder PAW files at 950 eV changed 115 defects' modes by 0.5% on average and 7% at most. Moving every atom changed three defects' by at most 0.2%. A mode near a band's edge can count as local in one cell and not in another, and one can be missed if it's weakly localised, above all in a gap, or if it lies mostly on a displaced neighbour. Under 1,000 cm⁻¹ HSE06's values, which come from its forces, are now and then rough. ", "definitions": "A local mode here lies outside the perfect crystal's phonon bands (over 1% above their top, or in a gap and 2.5% clear of them), and has at least 30% of its kinetic energy on the light atoms and their neighbours. The defect's other atoms may have modes of their own, which are given apart, and only where they were calculated and lie over 2% above the bands. The point group is that of the atoms within about 3 Å of the defect, to 0.05 Å. Modes that it makes degenerate are given as one, at their mean, since the cell's shape and its k-points can split them, and can lower the point group too. Wavenumbers are harmonic unless they're called anharmonic, and are for each element's commonest isotope. Whether a mode shows in infrared absorption or Raman scattering isn't calculated. A light atom's force constants and own wavenumbers are with every other atom held, along its three principal axes, and aren't lines of a spectrum. Its quartiles are those of the wavenumbers among which its kinetic energy along that axis is shared once all atoms move. Inside the host's bands these are rough, since they rest mostly on the perfect crystal's force constants, and are no sharp lines. A small v is a vacancy.", "notes": ["HSE06 has no value for a mode that may mix strongly with others in that method, or that it found unstable."], "structure_in_r²SCAN": {"shape": "One Be lies 0.48 Å from a 4-fold site of Ga, with 1 F at 1.62 Å and 3 N at 1.72 to 1.80 Å. One F lies between the sites, with 1 N at 1.53 Å and 1 Be at 1.62 Å. Those two atoms are 1.62 Å apart.", "point_group": "C1", "atoms_Å": {"Be#1": "0.000 0.000 0.000", "F#2": "-0.968 1.100 -0.697", "N#3": "-2.449 1.390 -0.969", "N#4": "-0.333 -1.525 -0.733", "N#5": "-0.325 0.176 1.696", "N#6": "1.276 1.039 -0.733", "Ga#7": "-2.078 3.162 -0.149"}, "largest_force_left_eV/Å": 0.009}, "electrons_in_r²SCAN": {"net_spin_μB": 0, "least_gap_within_one_spin_at_the_k_point_eV": 3.01, "energies_of_other_net_spins_above_it_unrelaxed_eV": {"2 μB": 3.19}}, "top_of_the_host's_phonon_bands_in_r²SCAN": "742 cm⁻¹, from the force constants of a perfect cell of 156 sites. Those lack the long-range field of the longest longitudinal optical waves, which may lie higher, or in a gap. Without that field a gap among the optical bands can also close, and a mode in it then isn't listed.", "local_modes": [{"r²SCAN_wavenumber_cm⁻¹": 774, "degeneracy": 1, "lies": "4% above the host's phonon bands, but so near them that the longest longitudinal optical waves, which the cell lacks, may reach it", "shares_of_its_kinetic_energy": {"N#6": 0.5, "F#2": 0.11, "Be#1": 0.07, "N#3": 0.06, "N#4": 0.03, "N#5": 0.03}, "moves_for_a_longest_of_1": {"Be#1": "0.43 -0.16 0.08", "F#2": "0.38 -0.09 0.07", "N#3": "-0.34 0.02 -0.07", "N#4": "-0.23 0.09 -0.05", "N#5": "-0.21 0.10 -0.06", "N#6": "-0.86 0.43 -0.27"}, "changes_of_bonds_with_those_moves": {"F#2–N#3": 0.74, "Be#1–N#6": -0.43}, "isotopes_in_r²SCAN": [{"change": "¹⁵N in place of ¹⁴N at N#6", "wavenumber_cm⁻¹": 763, "shift_cm⁻¹": -11.3}], "by_method_cm⁻¹": {"r²SCAN": 774, "PBEsol": 743, "RPBE": 752}, "methods'_range_as_%_of_their_mean": 4.1}, {"r²SCAN_wavenumber_cm⁻¹": 763, "degeneracy": 1, "lies": "3% above the host's phonon bands, but so near them that the longest longitudinal optical waves, which the cell lacks, may reach it", "shares_of_its_kinetic_energy": {"Be#1": 0.4, "N#5": 0.08, "F#2": 0.08, "N#4": 0.07, "N#6": 0.04}, "moves_for_a_longest_of_1": {"Be#1": "-0.09 0.99 0.05", "F#2": "0.23 -0.17 0.11", "N#3": "-0.14 -0.02 -0.06", "N#4": "-0.08 -0.31 -0.06", "N#5": "-0.02 -0.35 -0.11", "N#6": "-0.09 -0.23 -0.05"}, "changes_of_bonds_with_those_moves": {"F#2–N#3": 0.42, "Be#1–F#2": -1.01, "Be#1–N#4": 1.19, "Be#1–N#5": -0.3, "Be#1–N#6": -0.66}, "direction_of_Be#1's_move": "87° from the c axis", "by_method_cm⁻¹": {"r²SCAN": 763, "HSE06": 770, "PBEsol": 752, "RPBE": 770}, "methods'_range_as_%_of_their_mean": 2.4}, {"r²SCAN_wavenumber_cm⁻¹": 475, "degeneracy": 1, "lies": "in the gap between the host's phonon bands, from 342 to 538 cm⁻¹", "shares_of_its_kinetic_energy": {"Be#1": 0.39, "N#4": 0.2, "N#6": 0.18, "N#5": 0.04}, "moves_for_a_longest_of_1": {"Be#1": "-0.77 -0.64 0.00", "F#2": "0.12 0.07 0.00", "N#4": "-0.25 -0.51 -0.14", "N#5": "-0.20 -0.14 -0.03", "N#6": "-0.32 -0.43 0.13"}, "changes_of_bonds_with_those_moves": {"Be#1–N#4": -0.16, "Be#1–N#6": 0.39}, "direction_of_Be#1's_move": "90° from the c axis", "by_method_cm⁻¹": {"r²SCAN": 475, "HSE06": 475, "PBEsol": 457, "RPBE": 462}, "methods'_range_as_%_of_their_mean": 4.0}, {"r²SCAN_wavenumber_cm⁻¹": 460, "degeneracy": 1, "lies": "in the gap between the host's phonon bands, from 342 to 538 cm⁻¹", "shares_of_its_kinetic_energy": {"Be#1": 0.33, "N#5": 0.25, "N#4": 0.13, "N#6": 0.07}, "moves_for_a_longest_of_1": {"Be#1": "0.41 -0.22 -0.88", "F#2": "-0.06 0.00 0.06", "N#4": "0.09 -0.32 -0.38", "N#5": "0.18 -0.14 -0.67", "N#6": "0.16 0.02 -0.34"}, "changes_of_bonds_with_those_moves": {"Be#1–N#5": 0.26, "Be#1–N#6": -0.26}, "direction_of_Be#1's_move": "28° from the c axis"}, {"r²SCAN_wavenumber_cm⁻¹": 355, "degeneracy": 1, "lies": "in the gap between the host's phonon bands, from 342 to 538 cm⁻¹", "shares_of_its_kinetic_energy": {"N#3": 0.25, "F#2": 0.21, "Ga#7": 0.09, "Be#1": 0.02}, "moves_for_a_longest_of_1": {"Be#1": "-0.20 0.25 -0.18", "F#2": "-0.56 0.50 -0.22", "N#3": "-0.86 0.42 -0.29", "N#4": "-0.02 0.04 -0.02", "N#5": "-0.02 0.02 -0.06", "N#6": "-0.15 -0.05 0.03", "Ga#7": "0.11 -0.23 -0.04"}, "changes_of_bonds_with_those_moves": {"F#2–N#3": 0.28, "Be#1–F#2": 0.4, "Be#1–N#6": -0.22}, "direction_of_F#2's_move": "74° from the c axis", "isotopes_in_r²SCAN": [{"change": "¹⁵N in place of ¹⁴N at N#3", "wavenumber_cm⁻¹": 353, "shift_cm⁻¹": -2.9}]}], "light_atoms_in_r²SCAN": [{"atom": "F#2", "neighbours_Å": {"N#3": 1.534, "Be#1": 1.622}, "angle_between_them_°": 141, "principal_axes": [{"axis": "-0.85 0.43 -0.30", "force_constant_eV/Å²": 23.9, "own_wavenumber_cm⁻¹": 585, "quartiles_cm⁻¹": [360, 670, 730]}, {"axis": "0.51 0.79 -0.34", "force_constant_eV/Å²": 6.25, "own_wavenumber_cm⁻¹": 299, "quartiles_cm⁻¹": [230, 270, 300]}, {"axis": "-0.09 0.45 0.89", "force_constant_eV/Å²": 2.63, "own_wavenumber_cm⁻¹": 194, "quartiles_cm⁻¹": [150, 180, 210]}]}, {"atom": "Be#1", "neighbours_Å": {"F#2": 1.622, "N#4": 1.724, "N#5": 1.736, "N#6": 1.801}, "principal_axes": [{"axis": "-0.38 0.87 -0.30", "force_constant_eV/Å²": 14.8, "own_wavenumber_cm⁻¹": 669, "quartiles_cm⁻¹": [620, 700, 760]}, {"axis": "-0.21 -0.40 -0.90", "force_constant_eV/Å²": 12.6, "own_wavenumber_cm⁻¹": 617, "quartiles_cm⁻¹": [460, 640, 750]}, {"axis": "0.90 0.28 -0.33", "force_constant_eV/Å²": 9.73, "own_wavenumber_cm⁻¹": 542, "quartiles_cm⁻¹": [470, 540, 600]}]}], "bonds_by_method_Å": {"F#2–N#3": {"r²SCAN": 1.534, "HSE06": 1.478, "PBEsol": 1.541, "RPBE": 1.559}, "Be#1–F#2": {"r²SCAN": 1.622, "HSE06": 1.624, "PBEsol": 1.625, "RPBE": 1.631}}, "host_crystal": {"primitive_cell_Å": ["3.1839 0.0000 0.0000", "-1.5920 2.7574 0.0000", "0.0000 0.0000 5.1846"], "supercell_matrices": {"72 sites": [[-2, 1, 1], [2, -1, 1], [3, 3, 1]]}}, "run_times": ["r²SCAN relaxation, force constants and local modes, in VASP, in the small cell (73 atoms): 6,603 s on 16 vCPUs (AMD EPYC).", "HSE06 relaxation and displacements, in VASP, in the small cell (73 atoms): 3,511 s on 32 vCPUs (AMD EPYC).", "PBEsol relaxation and displacements, in VASP, in the small cell (73 atoms): 535 s on 16 vCPUs (AMD EPYC).", "RPBE relaxation and displacements, in VASP, in the small cell (73 atoms): 710 s on 16 vCPUs (AMD EPYC).", "r²SCAN single point at another spin, in VASP, in the small cell (73 atoms): 271 s on 16 vCPUs (AMD EPYC)."]}